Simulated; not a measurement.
{"series": "Paramagnetic pairs with Sr on a site of Hf in Hf₀.₅Zr₀.₅O₂ in hafnia's polar orthorhombic form, with Hf and Zr in alternate (001) planes, at the charge +1", "what_changes": "its partner (a small v is a vacancy)", "about": "These values are gathered from the members' own records, and the series may have further members that aren't given here. A pair of members is compared in the methods that have both. The methods disagree on it if two put it in opposite orders, each by more than any stated margin, and it's otherwise too close to tell if one is within that margin. Signs are counted likewise. A percentage is null where the mean size is within the margin. Agreement between methods doesn't show that they're right.", "quantities": [{"quantity": "the principal hyperfine coupling of ¹⁷⁷Hf, for the shell and along the axis where it's largest in HSE06, in MHz", "methods_and_checks": ["These are calculated by DFT in VASP, in HSE06, a dielectric-dependent PBE0, r²SCAN and PBEsol, all at HSE06's static structure, with no spin–orbit coupling. Even in the hybrids, a small isotropic part can be off by tens of per cent or more for that reason, as each record's tests on radicals show. Each cell has one k-point. For the same spin density a coupling goes as 1/S. Against measured couplings, HSE06's median error in size was 7% for nuclei other than transition-metal guests' own, which passed our check, and 39% for those, which missed it: d³ and d⁵ ions were too small, and the d⁷ and d⁸ ions of Co, Ni and Cu too large."], "members": [{"member": "C_O, S = 1/2", "note": "on site 3 of O's 4 kinds (2 Hf and 2 Zr at a mean 2.19 Å in the crystal); a small coupling of Zr is rough; never the lowest charge", "HSE06": 12.0, "DD-PBE0": 12.3, "r²SCAN": 7.38}, {"member": "W_Hf, S = 1/2", "note": "a small coupling of Zr is rough; never the lowest charge", "HSE06": -27.4, "DD-PBE0": -26.0, "r²SCAN": -24.4, "PBEsol": -19.9}, {"member": "v_O, S = 1/2", "note": "on site 2 of O's 4 kinds (2 Hf and 1 Zr at a mean 2.11 Å in the crystal); a small coupling of Zr is rough; never the lowest charge", "HSE06": -12.3, "DD-PBE0": -12.1, "r²SCAN": -13.9, "PBEsol": -12.5}]}, {"quantity": "the principal hyperfine coupling of ¹⁷O, for the shell and along the axis where it's largest in HSE06, in MHz", "methods_and_checks": ["These are calculated by DFT in VASP, in HSE06, a dielectric-dependent PBE0, r²SCAN and PBEsol, all at HSE06's static structure, with no spin–orbit coupling. Even in the hybrids, a small isotropic part can be off by tens of per cent or more for that reason, as each record's tests on radicals show. Each cell has one k-point. For the same spin density a coupling goes as 1/S. Against measured couplings, HSE06's median error in size was 7% for nuclei other than transition-metal guests' own, which passed our check, and 39% for those, which missed it: d³ and d⁵ ions were too small, and the d⁷ and d⁸ ions of Co, Ni and Cu too large."], "members": [{"member": "C_O, S = 1/2", "note": "on site 3 of O's 4 kinds (2 Hf and 2 Zr at a mean 2.19 Å in the crystal); a small coupling of Zr is rough; never the lowest charge", "HSE06": -40.1, "DD-PBE0": -39.2, "r²SCAN": -47.0, "PBEsol": -33.4}, {"member": "W_Hf, S = 1/2", "note": "a small coupling of Zr is rough; never the lowest charge", "HSE06": -249.0, "DD-PBE0": -241.0, "r²SCAN": -268.0, "PBEsol": -194.0}, {"member": "v_O, S = 1/2", "note": "on site 2 of O's 4 kinds (2 Hf and 1 Zr at a mean 2.11 Å in the crystal); a small coupling of Zr is rough; never the lowest charge", "HSE06": -218.0, "DD-PBE0": -211.0, "r²SCAN": -233.0, "PBEsol": -174.0}], "agreement": {"margin": 1.0, "all methods": {"on_each_member's_sign": {"agree": 3, "disagree": 0}, "on_each_pair's_order": {"agree": 3, "disagree": 0}}, "DD-PBE0 against HSE06": {"on_each_member's_sign": {"agree": 3, "disagree": 0}, "on_each_pair's_order": {"agree": 3, "disagree": 0}, "mean_difference": 5.3, "mean_absolute_difference_as_percent_of_the_mean_size": 3.1, "mean_absolute_difference_in_changes_between_members_as_percent_of_their_mean_size": 3.4}, "r²SCAN against HSE06": {"on_each_member's_sign": {"agree": 3, "disagree": 0}, "on_each_pair's_order": {"agree": 3, "disagree": 0}, "mean_difference": -13.6, "mean_absolute_difference_as_percent_of_the_mean_size": 8.1, "mean_absolute_difference_in_changes_between_members_as_percent_of_their_mean_size": 5.8}, "PBEsol against HSE06": {"on_each_member's_sign": {"agree": 3, "disagree": 0}, "on_each_pair's_order": {"agree": 3, "disagree": 0}, "mean_difference": 35.2, "mean_absolute_difference_as_percent_of_the_mean_size": 20.8, "mean_absolute_difference_in_changes_between_members_as_percent_of_their_mean_size": 23.1}}}, {"quantity": "the principal hyperfine coupling of ⁹¹Zr, for the shell and along the axis where it's largest in HSE06, in MHz", "methods_and_checks": ["These are calculated by DFT in VASP, in HSE06, a dielectric-dependent PBE0, r²SCAN and PBEsol, all at HSE06's static structure, with no spin–orbit coupling. Even in the hybrids, a small isotropic part can be off by tens of per cent or more for that reason, as each record's tests on radicals show. Each cell has one k-point. For the same spin density a coupling goes as 1/S. Against measured couplings, HSE06's median error in size was 7% for nuclei other than transition-metal guests' own, which passed our check, and 39% for those, which missed it: d³ and d⁵ ions were too small, and the d⁷ and d⁸ ions of Co, Ni and Cu too large."], "members": [{"member": "C_O, S = 1/2", "note": "on site 3 of O's 4 kinds (2 Hf and 2 Zr at a mean 2.19 Å in the crystal); a small coupling of Zr is rough; never the lowest charge", "HSE06": -46.7, "DD-PBE0": -44.0, "PBEsol": -39.9}, {"member": "W_Hf, S = 1/2", "note": "a small coupling of Zr is rough; never the lowest charge", "HSE06": -26.0, "DD-PBE0": -26.6, "r²SCAN": -25.2, "PBEsol": -23.0}, {"member": "v_O, S = 1/2", "note": "on site 2 of O's 4 kinds (2 Hf and 1 Zr at a mean 2.11 Å in the crystal); a small coupling of Zr is rough; never the lowest charge", "HSE06": 14.1, "DD-PBE0": 13.1, "r²SCAN": 12.5, "PBEsol": 10.5}]}]}